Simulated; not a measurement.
{"film": "amorphous In–Ga–Zn oxide (In:Ga:Zn = 4:1:1)", "defect": "an added N₂ molecule", "series": "N₂ molecules in amorphous In–Ga–Zn oxide (In:Ga:Zn = 4:1:1), from site to site", "method": "Plane-wave PAW DFT in our DFT code, at the one k-point (¼, ¼, ¼) and at the film's own fixed lattice. r²SCAN found the structures, with the middle of a smooth cutoff at 330 eV in the searches and then at 540 eV. HSE06, DD-PBE0 and HISS are single points at those structures, at 510 eV. DD-PBE0 has 1/ε∞ = 0.257 of exact exchange, by the film's calculated ε∞, and HISS is a double range-separated hybrid. An even number of electrons was relaxed without spin, and then tested for a lower magnetic state in r²SCAN, but not in the hybrids. \"HSE06, relaxed\" is no single point, but has each structure converged again in HSE06. At each charge DFT relaxed starting structures about the site. Where a first round of those gave a form of the wanted sort, with an even number of electrons, a learned potential proposed more. The lowest form of that sort was taken, which needn't be the lowest in the cell. Where hops were searched, it then settled, step by step, into any lower minimum that it reaches with its charge kept, either over less than 0.2 eV or, if that minimum is no hop away, by a way no higher than its lowest hop. The film wasn't annealed about it. Only whole, neutral N₂ was searched. The first starts lay within about 3.5 Å of the chosen O, and were followed wherever they relaxed to. No dispersion correction was added, which would lower a molecule's energy in the film. Its turning and rattling are treated as harmonic vibrations, which is crude in a wide void. A formation energy counts from the free molecule at rest. The edges are from a 2×2×2 mesh through Γ. Electrons that spread over more than a quarter of the atoms are the band's, and give no value. Atoms' charges and spins, lengths and harmonic wavenumbers are r²SCAN's, the last with all but the defect's own atoms held. A free energy adds the ideal gases, those atoms' modes and an O₂'s spin states, less the chosen O's three modes for each O of the film that those atoms include or replace, and no other change in the film's vibrations or edges. To see whether the glass itself had relaxed, each of r²SCAN's forms was undone and relaxed, which can miss a gain. A form one hop away wasn't, and may include one. It's the end of a hop that was recorded, and others may end lower. In, Ga and Zn count as bonded to O, F or N within 2.65, 2.35 and 2.5 Å, and to Cl within 0.35 more. Two anions are bonded within 2.1 Å, or 2.3 with Cl. A metal's count of O leaves out an added O₂. Its bond to O is broken or made if it passes that length by 0.15 Å on both sides. Coordinates are in Å from the middle of the defect's anions, or from the O that has most of a lone hole, as are a form's distances to the chosen site and to other forms. The film's change leaves out any atom that is added or taken out, with its bonds.", "film's_making": "The film is modelled by 7 cubic, periodic and stoichiometric cells of 174 atoms, with no surface and no hydrogen of their own. A learned potential cooled each from a melt, at 10 K/ps from 1,900 to 700 K, at no pressure. 1 more of this film's cells was dropped for beginning to crystallise. r²SCAN relaxed the cells to zero pressure, though a cube keeps a shear stress of about 1 GPa, and aged them: it put a vacancy (neutral, and +2) or a proton at each O, or a hydride beside each metal atom, relaxed, undid that and relaxed again, and kept any form that was over 0.04 eV lower with no O–O or metal–metal bond. A wider search can still find lower ones. A sputtered or ALD film isn't made so, and its structure may differ.", "known_errors": "At 30 sites of ten such defects in three compositions, r²SCAN's search was repeated with up to twice the starts and other random shakes. Of their 55 forms, 51 kept their energy within 0.05 eV. The other four differed by 0.3 to 0.5 eV (20 to 35% of r²SCAN's mean gap), two each way, so a search can miss a lower form. In cells four times as large, relaxed again in r²SCAN at the lower cutoff and with no new search, 55 formation energies moved by 0.13 eV, and 39 levels by 0.12 (root mean squares; both about 9% of that gap). Those of charged added O, of two holes and of two trapped electrons moved by up to 0.5. At the same structures, 16 r²SCAN levels differed in VASP by 0.04 eV, and 47 formation energies by 0.08 (root mean squares; 3 and 6% of that gap).", "lab_check": "No energy or level of this defect in an amorphous film was compared with a measurement, so those and their trends with composition are unchecked.", "cell": {"atoms": "In48 Ga12 Zn12 O102", "side_Å": 13.23, "film's_density_g/cm³": 6.37}, "site": "cell 2, site 165, an O that was chosen beside its cell's widest void", "cell's_gap_eV": {"r²SCAN": 1.15, "HSE06": 2.21, "DD-PBE0": 2.96, "HISS": 3.09, "HSE06, relaxed": 2.27}, "charges": [{"charge": "0", "starting_structures": "27", "it_is": "an N₂ molecule", "bonds": ["N–N at 1.095 Å"], "its_anions": [{"atom": "N", "its_metals_(and_how_many_O_each_has)": "none", "Bader_charge_e": 0.01}, {"atom": "N", "its_metals_(and_how_many_O_each_has)": "none", "Bader_charge_e": -0.11}], "from_the_chosen_site_Å": 2.38, "film's_change": {"furthest_move": "O by 0.26 Å"}, "atoms_within_3.5_Å_xyz": "N 0.11 0.46 -0.27; N -0.11 -0.46 0.27; O -2.11 1.00 -1.14; O 1.29 1.67 1.54; O 0.81 -2.03 -1.65; Zn 1.93 -0.09 1.97; O 2.61 -1.14 0.45; O -2.52 -0.99 1.25; Zn 1.35 -0.42 -2.66; Ga 1.66 -2.60 -0.06; In -3.04 0.97 0.75; O 0.73 1.45 -2.85; In -0.97 -1.98 2.44; O 0.48 -0.68 3.19; O -1.88 1.60 2.36; Zn -1.44 2.73 -1.58", "its_own_atoms'_wavenumbers_cm⁻¹": [2372, 283, 268, 202, 170, 136], "formation_energy_eV": {"r²SCAN": 1.14, "HSE06": 1.47, "DD-PBE0": 1.44, "HISS": 1.27, "HSE06, relaxed": 1.46}, "to_add_for_a_free_energy_eV": {"against": "1 bar of N₂", "100 °C": 0.62}}], "note_on_the_runs": "A run of rough relaxations has up to four, with the time of all and the steps of the longest.", "run_times": ["rough r²SCAN relaxations of a search, in our DFT code, 8 runs (174 to 176 atoms): 187 to 1,188 s each on 4 vCPUs (AMD EPYC, Intel Xeon).", "relaxations with a learned potential, and not DFT (176 atoms): 8 s on one shared H100.", "r²SCAN relaxation and single point, in our DFT code, 2 runs (174 to 176 atoms): 250 to 458 s each on 8 vCPUs (AMD EPYC, Intel Xeon).", "single points in HSE06, DD-PBE0, HISS, with the search for lower states, in our DFT code (176 atoms): 81 s on one H100.", "HSE06 relaxation and single point, in our DFT code (176 atoms): 29 s on one H100.", "r²SCAN force constants by finite differences, in our DFT code, 2 runs (174 to 176 atoms): 295 to 1,013 s each on 8 vCPUs (Intel Xeon).", "the molecule N₂ in each method, with its modes, in our DFT code (2 atoms): 248 s on 8 vCPUs (Intel Xeon).", "rough r²SCAN relaxations of a search, in our DFT code (174 atoms): 57 s on 8 vCPUs (AMD EPYC).", "single points in HSE06, DD-PBE0, HISS, with the search for lower states, in our DFT code (174 atoms): 53 s on one H200.", "HSE06 relaxation and single point, in our DFT code (174 atoms): 22 s on one H200.", "single points in r²SCAN, HSE06, DD-PBE0, HISS, with the search for lower states, in our DFT code (174 atoms): 131 s on one H200.", "single points in HSE06, with the search for lower states, in our DFT code (174 atoms): 41 s on one H200."]}